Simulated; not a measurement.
{"formula": "Cs2NaAg3F12", "space_group": "R-3", "property": "effective masses", "method": {"name": "r²SCAN without spin–orbit coupling or phonons, as the bare bands' conductivity masses, averaged over each edge's carriers at 300 K", "program": "The DFT code and BoltzTraP2 26.3.1"}, "notes": ["A carrier's mass is the harmonic mean over directions.", "The distance to the next band is the least at one k-point, among the states within 0.1 eV of the edge.", "A density-of-states mass gives the effective density of states at 300 K, and can lie under the conductivity mass where a band isn't parabolic.", "Coordinates of k are in the reciprocal axes of the conventional cell.", "The remaining notes are on the crystal's structure and ground state.", "In our tests on oxides and fluorides of Cu or Ag that is beyond divalent, the gap in r²SCAN was typically 45 to 65% narrower than HSE06's, which may itself be too wide."], "caution": "Some of these results are doubtful; see the notes after them.", "structure": {"cell": {"a": 7.852, "c": 17.706}, "sites": [["Cs", "6c", 0, 0, 0.3686], ["Na", "3a", 0, 0, 0], ["Ag", "9d", 0.5, 0, 0.5], ["F", "18f", 0.0036, 0.2271, 0.9217], ["F", "18f", 0.0648, 0.8063, 0.2276]], "relaxed_in": "r²SCAN", "starting_structure": "a guess, made by putting other elements into another crystal's structure, and relaxing or resizing it with learned potentials"}, "values": {"electron_mass_mₑ": 41, "electron_masses_by_direction_mₑ": {"in the ab plane": 47, "along c": 33}, "electron_density_of_states_mass_mₑ": 35, "effective_density_of_conduction_states_at_300_K_per_cm3": 5.2e+21, "conduction_bottom_at": "zone-boundary point k = (0, 0.5, 1)", "distance_to_the_next_conduction_band_eV": 0.0, "hole_mass_mₑ": 6.0, "hole_masses_by_direction_mₑ": {"in the ab plane": 4.2, "along c": 45}, "hole_density_of_states_mass_mₑ": 8.1, "effective_density_of_valence_states_at_300_K_per_cm3": 5.8e+20, "valence_top_at": "Γ", "distance_to_the_next_valence_band_eV": 0.03}, "ground_state": {"method": "r²SCAN", "program": "dft", "energy_above_hull_meV_per_atom": 4, "magnetic_order": "none"}, "notes_on_the_results": {"notes": ["The gap of these bands, 2.22 eV, is well under HSE06's with spin–orbit coupling, 3.84, so their edges may be other states than the real ones, or have other shapes."], "on_the_method": {"known_error": "We have no test on bands as narrow as its electrons' and holes', whose masses depend strongly on the functional, and whose real carriers often hop as small polarons."}}, "run_times": {"this_property": ["r²SCAN single point with band energies, 2 runs (18 atoms, 3×3×3 k-mesh): 8 s (bands at 1 k-point) and 16 s (bands at 30 k-points) on 4 vCPUs (AMD EPYC).", "r²SCAN single point with band energies, 4 runs (18 atoms, 3×3×3 k-mesh): from 14 s (bands at 232 k-points) to 45 s (bands at 320 k-points) on 16 vCPUs (Intel Xeon), summing to 1.9 min.", "BoltzTraP2, band interpolation and Boltzmann transport (18 atoms, 12 bands, 494 irreducible k-points): 6 s on 4 vCPUs (AMD EPYC).", "Together these used 32 vCPU-minutes."]}}